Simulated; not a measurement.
{"formula": "Rb2UB2O7", "space_group": "C2/c", "property": "Bader charges", "method": {"name": "r²SCAN, with Bader's analysis of the density", "program": "our DFT code", "known_error": "In our tests on over 100 crystals, our DFT code's and VASP's mean charges of an element differed by 0.01 e in the median, and by about 0.3 e at most, in perchlorates, where our DFT code's match a calculation with all the electrons."}, "notes": ["Sites are numbered by element in the order of the structure's list, and are given only where an element's atoms differ by 0.05 e or more.", "A Bader charge is not an oxidation state: in a salt it's usually smaller, and in an alloy it also counts how the atoms share the space.", "Our own script averages the atoms' charges, and gives any maximum of the density on a bond between two like atoms of a non-metal or metalloid to those atoms.", "The values leave out spin–orbit coupling.", "The remaining notes are on the crystal's structure and ground state.", "Where empty 5f levels set the gap, that in r²SCAN can be far narrower than a hybrid functional's, and we haven't tested it against measurement.", "With spin–orbit coupling a gap in r²SCAN is usually too narrow, so it needn't be nearer the real one than the gap without."], "structure": {"cell": {"a": 12.62, "b": 5.249, "c": 12.735, "beta": 114.55}, "sites": [["Rb", "8f", 0.1034, 0.2202, 0.6548], ["U", "4c", 0.25, 0.25, 0], ["B", "8f", 0.0815, 0.2541, 0.3553], ["O", "4e", 0, 0.1574, 0.25], ["O", "8f", 0.1119, 0.4969, 0.8683], ["O", "8f", 0.1265, 0.0778, 0.4416], ["O", "8f", 0.1952, 0.3149, 0.111]], "relaxed_in": "r²SCAN", "starting_structure": "a guess, made by putting other elements into another crystal's structure, and relaxing or resizing it with learned potentials"}, "values": {"mean_charges_e": {"Rb": 0.89, "U": 3.07, "B": 2.41, "O": -1.38}, "charges_of_unlike_sites_e": {"O1": -1.65, "O2": -1.49, "O3": -1.48, "O4": -1.03}, "mean_basin_volumes_Å3": {"Rb": 26.1, "U": 14.7, "B": 1.8, "O": 17.3}}, "ground_state": {"method": "r²SCAN", "program": "our DFT code", "energy_above_hull_meV_per_atom": 0, "magnetic_order": "none"}, "run_times": {"this_property": ["Our DFT code, r²SCAN single point with Bader charges (24 atoms, 120 k-points): 19 s on 16 vCPUs (Intel Xeon)."]}}